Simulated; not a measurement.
{"material": "P-6m2 GaSe(0001) on P6₃/m Si₃N₄(0001)", "family": "junctions of semiconductors and insulators", "design": {"substrate": "Si3N4", "film": "GaSe", "fit": 1}, "method": "One abrupt interface between two stoichiometric slabs in vacuum, at 0 K, with the film strained to the substrate. Indices are on the axes of each space group's standard setting. Each crystal was relaxed beforehand in r²SCAN+rVV10 in VASP. The learned potential PET-MAD ranked its faces and endings, and with D3 chose the arrangement, and but for magnetic metals and some other magnets set the film's thinning and inner displacements and each slab's far face, which DFT holds as they are. r²SCAN+rVV10 in our DFT code (PAW, 480 eV, dipole correction) relaxed up to 6 Å on each side of the interface, and the same atoms of each slab alone, for up to three pairs of endings. The values are those of the pair with the highest work of separation less the cost of its two cuts, which is the potential's less what the bare slabs gain in DFT. Band edges are those of the unstrained bulk crystals in HSE06, plus any spin–orbit shift from r²SCAN in VASP, lined up by the atoms' potentials in each slab's middle, and followed to the interface along any field there.", "check_against_measurements": {"summary": "The valence offsets were compared with published measurements on 103 pairs, whatever face was measured, and the conduction offsets on 40, many of them derived from measured gaps. They were 0.91 and 0.93 eV off (root mean square). Half of the valence offsets were within 0.38 eV, but 19 missed by over 1 eV, and the worst by 3.9 eV. Sorted afterwards, those with a face that is said to be made neutral by a partly filled plane, or with a warning of a field, did no better than predicting no change, and those with a gap of over 6 eV were about 1.2 eV off. The work and the dipole are unchecked. About a fifth of the library was added after this comparison: most of its magnets, ordered alloys and semimetals, every crystal of over 24 atoms, and those with Pr, Nd or a noble gas.", "properties": {"valence offset": {"bar": "missed, with a mean error in a change of 0.92 eV, against a bar of 0.35 and 1.76 for predicting no change", "least_change_taken_as_resolved": "0.95 eV"}, "conduction offset": {"bar": "missed, with a mean error in a change of 0.70 eV, against a bar of 0.35 and 1.42 for predicting no change", "least_change_taken_as_resolved": "0.95 eV"}}}, "warnings": ["Nothing tests how far the two crystals would react in time, or whether this interface could be grown. Other faces, endings or oxygen contents can give very different values."], "substrate": {"formula": "Si3N4", "space_group": "P6_3/m", "lattice_lengths_A": [7.597, 7.597, 2.903], "face": "(0001)", "cells_in_the_ending": 1, "outer_planes_before_relaxing": "Si₃N₄, Si₃N₄ at 1.5 Å, Si₃N₄ at 2.9 Å", "on_the_relaxed_bare_face": "each element's outermost atom lies at a depth of 0.0 Å for N and 0.5 Å for Si", "hse06_gap_eV": 5.79, "r2scan_rvv10_gap_without_spin_orbit_coupling_eV": 4.97, "spin_orbit_coupling_included": false, "bare_ionisation_energy_eV": 6.82, "bare_electron_affinity_eV": 1.03}, "film": {"formula": "GaSe", "space_group": "P-6m2", "lattice_lengths_A": [3.76, 3.76, 16.028], "face": "(0001)", "cells_in_the_ending": 1, "outer_planes_before_relaxing": "Se, Ga at 1.2 Å", "on_the_relaxed_bare_face": "each element's outermost atom lies at a depth of 0.0 Å for Se and 1.1 Å for Ga", "note": "The lattice lengths are the unstrained crystal's, and the bare levels the strained film's.", "hse06_gap_eV": 1.78, "r2scan_rvv10_gap_without_spin_orbit_coupling_eV": 1.39, "spin_orbit_coupling_included": true, "bare_ionisation_energy_eV": 5.45, "bare_electron_affinity_eV": 3.66}, "fit": "4 cells of GaSe(0001) on 1 of Si₃N₄(0001), with [2-1-10] along [11-20], in 50.0 Å² and 155 atoms; the film is strained by +1.0% and +1.0% in the plane and −0.6% along its normal", "values": {"valence_offset_eV": -0.06, "conduction_offset_eV": -4.07, "work_of_separation_J_per_m2": 0.41, "shortest_distance_across_A": 2.73, "interface_dipole_eV": -1.43, "alignment": "between types I and II, as the two valence edges are nearly level"}, "standard_errors": {"valence_offset_eV": 0.01, "conduction_offset_eV": 0.01}, "definitions": {"valence_offset_eV": "The film's valence edge less the substrate's.", "conduction_offset_eV": "The film's conduction edge less the substrate's.", "work_of_separation_J_per_m2": "The energy to part the interface into two relaxed slabs, with the film still strained.", "shortest_distance_across_A": "The shortest distance between an atom of the substrate and one of the film.", "interface_dipole_eV": "How far joining raises the film's levels against the substrate's, from where a common vacuum level puts them.", "standard_errors": "Rough allowances for tied endings, a field in a slab, charge in r²SCAN's bands or a semimetal's gap on the k-mesh. They aren't statistical, and leave out the method's own error."}, "search": ["the learned potential PET-MAD, with D3's dispersion, relaxed 32 placings of 2 pairs of endings, and has a work of separation of 0.47 J/m² for this one", "Si₃N₄ ends, before relaxing and in one cell of its face, in Si₃N₄, Si₃N₄ at 1.5 Å, Si₃N₄ at 2.9 Å", "GaSe ends, before relaxing and in one cell of its face, in Se, Ga at 1.2 Å"], "other_endings": ["in the same DFT with GaSe ending in another arrangement of the same planes, which ranks 0.00 J/m² behind: valence offset −0.08 eV, conduction offset −4.09 eV, dipole −1.44 eV and work of separation 0.41 J/m², with a bare ionisation energy of 5.46 eV for GaSe and Se–Si nearest across (its joined cell's furthest atom, of Si, moved 0.28 Å)", "another pair of endings ties with the first, in this ranking or in the potential's alone, so its values could have come first"], "bonding": "shortest distance across 2.73 Å (Se–Si, the film's atom first); contacts within 1.17 times their covalent radii and 0.7 Å of both atoms' shortest: none", "structure": {"cell_A": [[7.597, 0.0, 0.0], [-3.799, 6.579, 0.0], [0.0, 0.0, 64.0]], "symbols": "Si Si Si N N N N Si Si Si N N N N Si Si Si N N N N Si Si Si N N N N Si Si Si N N N N Si Si Si N N N N Si Si Si N N N N Si Si Si N N N N Si Si Si N N N N Si Si Si N N N N Si Si Si N N N N Si Si Si N N N N Si Si Si N N N N Se Ga Ga Se Se Ga Ga Se Se Ga Ga Se Se Ga Ga Se Se Ga Ga Se Se Ga Ga Se Se Ga Ga Se Se Ga Ga Se Se Ga Ga Se Se Ga Ga Se Se Ga Ga Se Se Ga Ga Se Se Ga Ga Se Se Ga Ga Se Se Ga Ga Se Se Ga Ga Se", "substrate_atoms": 91, "positions_from_the_learned_potential_A": [[0.04, 2.71, 8.14], [-1.48, 5.19, 8.14], [1.43, 5.27, 8.13], [-0.0, 4.39, 7.67], [1.41, 1.93, 7.87], [4.76, 4.4, 7.87], [5.22, 0.26, 7.86], [3.98, 3.91, 9.27], [5.19, 1.18, 9.27], [2.23, 1.5, 9.27], [3.8, 2.19, 9.33], [2.34, 4.55, 9.37], [-1.04, 2.27, 9.37], [-1.32, 6.34, 9.37], [-0.19, 2.65, 10.84], [-1.41, 5.41, 10.84], [1.59, 5.1, 10.84], [-0.0, 4.39, 10.79], [1.38, 1.91, 10.79], [4.76, 4.43, 10.79], [5.25, 0.24, 10.79], [4.01, 3.91, 12.25], [5.18, 1.16, 12.25], [2.21, 1.52, 12.25], [3.8, 2.19, 12.25], [2.42, 4.6, 12.26], [-1.02, 2.19, 12.26], [-1.39, 6.37, 12.27], [-0.22, 2.67, 13.71], [-1.38, 5.43, 13.71], [1.59, 5.06, 13.71], [-0.0, 4.39, 13.71], [1.37, 1.97, 13.71], [4.82, 4.41, 13.71], [5.2, 0.2, 13.71], [4.01, 3.91, 15.16], [5.18, 1.15, 15.16], [2.21, 1.52, 15.16], [3.8, 2.19, 15.16], [2.43, 4.61, 15.16], [-1.02, 2.17, 15.16], [-1.41, 6.38, 15.16], [-0.22, 2.67, 16.61], [-1.38, 5.43, 16.61], [1.59, 5.06, 16.61], [-0.0, 4.39, 16.61], [1.37, 1.97, 16.61], [4.82, 4.41, 16.61], [5.2, 0.2, 16.61], [4.01, 3.91, 18.06], [5.18, 1.15, 18.06], [2.21, 1.52, 18.06], [3.8, 2.19, 18.06], [2.43, 4.61, 18.06], [-1.02, 2.17, 18.06], [-1.41, 6.38, 18.06], [-0.22, 2.67, 19.51], [-1.38, 5.43, 19.51], [1.59, 5.06, 19.51], [-0.0, 4.39, 19.51], [1.37, 1.97, 19.51], [4.82, 4.41, 19.51], [5.2, 0.2, 19.51], [4.0, 3.91, 20.97], [5.18, 1.16, 20.97], [2.21, 1.51, 20.96], [3.8, 2.19, 20.94], [2.41, 4.6, 20.96], [-1.02, 2.19, 20.96], [-1.39, 6.37, 20.96], [-0.18, 2.66, 22.4], [-1.4, 5.4, 22.4], [1.59, 5.09, 22.4], [0.0, 4.38, 22.42], [1.38, 1.92, 22.41], [4.77, 4.42, 22.41], [5.24, 0.24, 22.41], [3.97, 3.9, 23.92], [5.19, 1.19, 23.92], [2.24, 1.49, 23.92], [3.8, 2.19, 23.84], [2.36, 4.58, 23.86], [-1.01, 2.24, 23.87], [-1.35, 6.33, 23.86], [0.02, 2.67, 25.17], [-1.49, 5.23, 25.17], [1.48, 5.26, 25.17], [0.0, 4.39, 25.47], [1.45, 1.94, 25.31], [4.75, 4.35, 25.31], [5.2, 0.29, 25.32], [0.0, 0.0, 56.33], [1.9, 1.1, 55.19], [1.9, 1.1, 52.74], [0.0, 0.0, 51.6], [-1.89, 5.49, 48.35], [0.0, 0.0, 47.2], [0.0, 0.01, 44.77], [-1.9, 5.49, 43.63], [0.01, 0.0, 40.38], [1.91, 1.1, 39.23], [1.9, 1.1, 36.8], [0.0, 0.0, 35.66], [-1.89, 5.49, 32.41], [0.0, 0.0, 31.27], [0.01, 0.0, 28.82], [-1.8, 5.62, 27.77], [1.9, 3.29, 56.33], [3.8, 4.39, 55.19], [3.8, 4.39, 52.74], [1.9, 3.29, 51.6], [3.8, 2.2, 48.35], [1.9, 3.29, 47.2], [1.9, 3.29, 44.77], [3.8, 2.2, 43.63], [1.91, 3.29, 40.38], [3.8, 4.39, 39.23], [3.8, 4.39, 36.8], [1.9, 3.29, 35.66], [3.8, 2.2, 32.41], [1.9, 3.27, 31.27], [1.94, 3.14, 28.84], [3.81, 2.19, 27.58], [3.8, 0.0, 56.33], [5.7, 1.1, 55.19], [5.7, 1.1, 52.74], [3.8, 0.0, 51.6], [1.9, 5.49, 48.35], [3.8, 0.0, 47.2], [3.8, 0.01, 44.77], [1.9, 5.49, 43.63], [3.8, 0.0, 40.38], [5.7, 1.1, 39.23], [5.7, 1.1, 36.8], [3.8, 0.0, 35.66], [1.9, 5.49, 32.41], [3.83, 0.01, 31.27], [3.91, 0.1, 28.84], [1.98, 5.33, 27.77], [-1.9, 3.29, 56.33], [0.0, 4.39, 55.19], [0.01, 4.39, 52.74], [-1.89, 3.29, 51.6], [0.01, 2.2, 48.35], [-1.89, 3.29, 47.2], [-1.9, 3.29, 44.77], [0.0, 2.2, 43.63], [-1.89, 3.29, 40.38], [0.01, 4.39, 39.23], [0.0, 4.39, 36.8], [-1.89, 3.29, 35.66], [0.01, 2.2, 32.41], [5.68, 3.31, 31.27], [5.56, 3.33, 28.84], [-0.16, 2.21, 27.77]], "relaxed_positions_A": [[0.04, 2.71, 8.14], [-1.48, 5.19, 8.14], [1.43, 5.27, 8.13], [-0.0, 4.39, 7.67], [1.41, 1.93, 7.87], [4.76, 4.4, 7.87], [5.22, 0.26, 7.86], [3.98, 3.91, 9.27], [5.19, 1.18, 9.27], [2.23, 1.5, 9.27], [3.8, 2.19, 9.33], [2.34, 4.55, 9.37], [-1.04, 2.27, 9.37], [-1.32, 6.34, 9.37], [-0.19, 2.65, 10.84], [-1.41, 5.41, 10.84], [1.59, 5.1, 10.84], [-0.0, 4.39, 10.79], [1.38, 1.91, 10.79], [4.76, 4.43, 10.79], [5.25, 0.24, 10.79], [4.01, 3.91, 12.25], [5.18, 1.16, 12.25], [2.21, 1.52, 12.25], [3.8, 2.19, 12.25], [2.42, 4.6, 12.26], [-1.02, 2.19, 12.26], [-1.39, 6.37, 12.27], [-0.22, 2.67, 13.71], [-1.38, 5.43, 13.71], [1.59, 5.06, 13.71], [0.0, 4.39, 13.71], [1.37, 1.97, 13.71], [4.82, 4.41, 13.71], [5.2, 0.2, 13.71], [4.01, 3.91, 15.16], [5.18, 1.15, 15.16], [2.21, 1.52, 15.16], [3.8, 2.19, 15.16], [2.43, 4.61, 15.16], [-1.02, 2.17, 15.16], [-1.41, 6.38, 15.16], [-0.22, 2.67, 16.61], [-1.38, 5.43, 16.61], [1.59, 5.06, 16.61], [0.0, 4.39, 16.61], [1.37, 1.97, 16.61], [4.82, 4.41, 16.61], [5.2, 0.2, 16.61], [4.01, 3.91, 18.06], [5.18, 1.15, 18.06], [2.21, 1.52, 18.06], [3.8, 2.19, 18.06], [2.43, 4.61, 18.06], [-1.02, 2.17, 18.06], [-1.41, 6.38, 18.06], [-0.22, 2.67, 19.51], [-1.38, 5.43, 19.51], [1.59, 5.06, 19.51], [0.0, 4.39, 19.51], [1.37, 1.97, 19.51], [4.82, 4.41, 19.51], [5.2, 0.2, 19.51], [4.01, 3.91, 20.97], [5.18, 1.16, 20.97], [2.21, 1.52, 20.97], [3.8, 2.19, 20.96], [2.42, 4.61, 20.96], [-1.02, 2.18, 20.96], [-1.4, 6.37, 20.96], [-0.18, 2.66, 22.4], [-1.4, 5.41, 22.4], [1.59, 5.09, 22.4], [0.0, 4.39, 22.44], [1.38, 1.93, 22.43], [4.78, 4.42, 22.43], [5.24, 0.23, 22.43], [3.97, 3.9, 23.92], [5.19, 1.19, 23.92], [2.23, 1.49, 23.92], [3.8, 2.19, 23.87], [2.37, 4.59, 23.88], [-1.0, 2.23, 23.88], [-1.36, 6.33, 23.88], [0.03, 2.68, 25.16], [-1.49, 5.22, 25.17], [1.47, 5.26, 25.17], [0.0, 4.39, 25.51], [1.45, 1.94, 25.34], [4.76, 4.35, 25.34], [5.19, 0.29, 25.34], [-0.0, -0.0, 56.41], [1.9, 1.09, 55.26], [1.9, 1.1, 52.82], [0.0, -0.0, 51.67], [-1.9, 5.48, 48.42], [0.0, 0.0, 47.28], [-0.0, 0.0, 44.85], [-1.9, 5.48, 43.7], [0.0, 0.0, 40.45], [1.9, 1.1, 39.31], [1.9, 1.1, 36.88], [0.0, -0.0, 35.74], [-1.9, 5.48, 32.49], [0.0, 0.0, 31.36], [0.0, 0.0, 28.92], [-1.82, 5.61, 27.85], [1.9, 3.29, 56.41], [3.8, 4.38, 55.26], [3.8, 4.39, 52.82], [1.9, 3.29, 51.67], [3.8, 2.19, 48.42], [1.9, 3.29, 47.28], [1.9, 3.29, 44.85], [3.8, 2.19, 43.7], [1.9, 3.29, 40.45], [3.8, 4.39, 39.31], [3.8, 4.39, 36.88], [1.9, 3.29, 35.74], [3.8, 2.19, 32.49], [1.9, 3.27, 31.34], [1.93, 3.15, 28.91], [3.8, 2.19, 27.65], [3.8, -0.0, 56.41], [5.7, 1.09, 55.26], [5.7, 1.1, 52.82], [3.8, -0.0, 51.67], [1.9, 5.48, 48.42], [3.8, 0.0, 47.28], [3.8, 0.0, 44.85], [1.9, 5.48, 43.7], [3.8, 0.0, 40.45], [5.7, 1.1, 39.31], [5.7, 1.1, 36.88], [3.8, -0.0, 35.74], [1.9, 5.48, 32.49], [3.82, 0.01, 31.34], [3.91, 0.09, 28.91], [1.97, 5.35, 27.85], [-1.9, 3.29, 56.41], [-0.0, 4.38, 55.26], [0.0, 4.39, 52.82], [-1.9, 3.29, 51.67], [0.0, 2.19, 48.42], [-1.9, 3.29, 47.28], [-1.9, 3.29, 44.85], [-0.0, 2.19, 43.7], [-1.9, 3.29, 40.45], [0.0, 4.39, 39.31], [0.0, 4.39, 36.88], [-1.9, 3.29, 35.74], [0.0, 2.19, 32.49], [5.68, 3.31, 31.34], [5.57, 3.34, 28.91], [-0.15, 2.2, 27.85]], "largest_force_eV_per_A": 0.048}, "run_times": ["structure search with the learned potential PET-MAD and D3 (155 atoms): 419 s on 16 vCPUs (AMD EPYC).", "r²SCAN+rVV10 potentials and edges of a bulk crystal in our DFT code, 2 runs (8 to 14 atoms): 5 to 7 s each on 16 vCPUs (AMD EPYC).", "HSE06 band edges of a bulk crystal in our DFT code, 2 runs (8 to 14 atoms): 9 to 12 s each on 16 vCPUs (AMD EPYC).", "r²SCAN+rVV10 relaxation of a slab in our DFT code, 5 runs (64 to 155 atoms): 40 to 1,243 s each on 16 vCPUs (AMD EPYC).", "r²SCAN+rVV10 single point of a slab in our DFT code, 5 runs (64 to 155 atoms): 31 to 364 s each on 16 vCPUs (AMD EPYC)."]}